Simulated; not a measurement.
{"material": "P6/mmm La₁₀Si₈O₃(10-10) on I-42d SiO₂(100)", "family": "metals on semiconductors and insulators", "design": {"substrate": "SiO2 I-42d", "film": "La10Si8O3", "fit": 1}, "method": "One abrupt interface between two stoichiometric slabs in vacuum, at 0 K, with the film strained to the substrate. Indices are on the axes of each space group's standard setting. Each crystal was relaxed beforehand in r²SCAN+rVV10 in VASP. The learned potential PET-MAD ranked its faces and endings, and with D3 chose the arrangement, and but for magnetic metals and some other magnets set the film's thinning and inner displacements and each slab's far face, which DFT holds as they are. r²SCAN+rVV10 in our DFT code (PAW, 480 eV, dipole correction) relaxed up to 6 Å on each side of the interface, and the same atoms of each slab alone, for up to three pairs of endings. The values are those of the pair with the highest work of separation less the cost of its two cuts, which is the potential's less what the bare slabs gain in DFT. That pair's bare substrate is then looked up in a table, made once beforehand, of the slabs that this library's calculations relaxed for the same cut of that face. The lowest in the same cell and on the same k-mesh is taken, unless one on another mesh, or in a smaller cell that tiles this one, is clearly lower. Any with more paired anions is passed over. The table's slab is run as it stands, in this cell and on this k-mesh, and here it's 1.01 J/m² lower than the search's own. So the work of separation, the substrate's bare levels and the dipole are that slab's. The bare film is the search's own, and may not be its lowest. The field that carries the joined cell's band edges to the interface is still fitted with the search's own slab. Band edges are those of the unstrained bulk crystals in HSE06, plus any spin–orbit shift, lined up by the atoms' potentials in each slab's middle, and followed to the interface along any field there.", "check_against_measurements": {"summary": "The barriers were compared with published measurements on 249 pairs, whatever face was measured and with a pair's two barriers related by its measured gap, and were 0.45 eV off for electrons and 0.53 for holes (root mean square), with the largest misses on wide gaps. Their differences between two substrates under one metal beat predicting none, though for electrons only narrowly without the gaps of over 5 eV, but those between two metals on one substrate didn't: they were 0.44 eV off against 0.38, though 70% of those measured at 0.2 eV or more had the right sign. The works were compared with those of 62 pairs, mostly from liquid drops on ceramics or glass and then raised by 28% (the median by which the solid metals' calculated surface energies exceed their liquids' measured surface tensions), and were 0.76 J/m² too high on average, most of all on nitrides, SiC and diamond, and their differences were worse than predicting none (1.04 against 0.54 J/m²). The dipole is unchecked. Where two metals' barriers were calculated to differ by 0.65 eV or more, the measured difference was typically a third of that, so a ranking of metals is the calculation's, and may not hold in real contacts. The 25 electron barriers that were calculated at 0.6 eV or less, with 1.5 eV or more for holes, were 0.5 eV too low on average. About a fifth of the library was added after this comparison: most of its magnets, ordered alloys and semimetals, every crystal of over 24 atoms, and those with Pr, Nd or a noble gas. Eleven electron barriers with those metals, seven of them Cr's, were then 0.77 eV off, or 0.43 without Cr on BN, which was 2.2 eV too low. Three more were stopped unfinished.", "properties": {"electron barrier": {"bar": "missed, with an error in a change of substrate of 0.63 eV, against a bar of 0.40 and 1.31 for predicting no change", "least_change_taken_as_resolved": "0.65 eV"}, "hole barrier": {"bar": "missed, with an error in a change of substrate of 0.80 eV, against a bar of 0.40 and 1.71 for predicting no change", "least_change_taken_as_resolved": "0.8 eV"}}, "failed": {"a barrier's change between two metals on one substrate": "an error of 0.44 eV, against a bar of 0.40 and 0.38 for predicting no change", "work of separation": "an error in a change of 1.04 J/m², against a bar of 0.45 and 0.54 for predicting no change"}}, "known_limit": "Against measurements of liquid metals on crystals with a gap, this method's works of separation did worse than predicting no change. They are those of ideal, clean faces, and can be many times the measured ones, above all on diamond, SiC and nitrides. Our DFT code often warns that a k-mesh, which is shifted off Γ, lacks the crystal's symmetry. For 107 bulk crystals with that warning, the HSE06 gaps were within 0.1 eV of VASP's. Its effect on the slabs is untested.", "warnings": ["Nothing tests how far the two crystals would react in time, or whether this interface could be grown. Other faces, endings or oxygen contents can give very different values."], "caution": "Some of these results are doubtful; see the notes after them.", "substrate": {"formula": "SiO2", "space_group": "I-42d", "lattice_lengths_A": [4.886, 4.886, 7.298], "face": "(100)", "cells_in_the_ending": 1, "outer_planes_before_relaxing": "O, O at 0.7 Å, Si₂ at 1.2 Å, O at 1.7 Å (the cut goes through a plane of O₂, and leaves it partly filled, with O)", "on_the_relaxed_bare_face": "each element's outermost atom lies at a depth of 0.0 Å for O and 1.2 Å for Si", "hse06_gap_eV": 7.83, "r2scan_rvv10_gap_without_spin_orbit_coupling_eV": 6.53, "spin_orbit_coupling_included": false, "bare_ionisation_energy_eV": 9.83, "bare_electron_affinity_eV": 2.0}, "film": {"formula": "La10Si8O3", "space_group": "P6/mmm", "lattice_lengths_A": [10.943, 10.943, 4.663], "face": "(10-10)", "cells_in_the_ending": 1, "outer_planes_before_relaxing": "La₂Si₂, Si at 1.2 Å, La at 2.0 Å, La₂O₂ at 2.7 Å", "on_the_relaxed_bare_face": "each element's outermost atom lies at a depth of 0.0 Å for Si, 0.0 Å for La and 2.4 Å for O", "note": "The lattice lengths are the unstrained crystal's, and the bare levels the strained film's.", "bare_work_function_eV": 2.97}, "fit": "2 cells of La₁₀Si₈O₃(10-10) on 3 of SiO₂(100), with [0001] along [010], in 107.0 Å² and 228 atoms; the film is strained by +4.8% and +0.0% in the plane and −1.7% along its normal", "values": {"electron_barrier_eV": 2.26, "hole_barrier_eV": 5.57, "work_of_separation_J_per_m2": 1.28, "shortest_distance_across_A": 1.77, "interface_dipole_eV": -1.29}, "standard_errors": {"electron_barrier_eV": 0.04, "hole_barrier_eV": 0.04, "shortest_distance_across_A": 0.2, "interface_dipole_eV": 0.28}, "definitions": {"electron_barrier_eV": "The substrate's conduction edge less the Fermi level.", "hole_barrier_eV": "The Fermi level less the substrate's valence edge.", "work_of_separation_J_per_m2": "The energy to part the interface into two relaxed slabs, with the film still strained.", "shortest_distance_across_A": "The shortest distance between an atom of the substrate and one of the film.", "interface_dipole_eV": "How far joining raises the film's levels against the substrate's, from where a common vacuum level puts them.", "standard_errors": "Rough allowances for tied endings or joined cells, a field in a slab, charge in r²SCAN's bands or a semimetal's gap on the k-mesh. They aren't statistical, and leave out the method's own error."}, "search": ["the learned potential PET-MAD, with D3's dispersion, relaxed 32 placings of 3 pairs of endings, and has a work of separation of 2.42 J/m² for this one, against its own bare slabs", "SiO₂ ends, before relaxing and in one cell of its face, in O, O at 0.7 Å, Si₂ at 1.2 Å, O at 1.7 Å (the cut goes through a plane of O₂, and leaves it partly filled, with O)", "La₁₀Si₈O₃ ends, before relaxing and in one cell of its face, in La₂Si₂, Si at 1.2 Å, La at 2.0 Å, La₂O₂ at 2.7 Å"], "other_endings": ["with La₁₀Si₈O₃ ending in LaO, La at 0.8 Å, Si at 1.6 Å, La₂Si₂ at 2.7 Å (the cut goes through a plane of La₂O₂, and leaves it partly filled, with LaO), the search's own cells rank 0.01 J/m² behind in the same DFT, and that pair was taken no further", "with La₁₀Si₈O₃ ending in La₂Si₂O, La₂Si₂ at 2.0 Å, the search's own cells rank 0.22 J/m² behind in the same DFT, and that pair was taken no further", "another pair of endings ties with the first, in this ranking or in the potential's alone, so its values could have come first"], "bonding": "shortest distance across 1.77 Å (Si–O, the film's atom first); contacts within 1.17 times their covalent radii and 0.7 Å of both atoms' shortest: Si–O 1.9 per nm² at 1.77–1.81 Å, La–O 3.7 per nm² at 2.35–2.56 Å, Si–Si 1.9 per nm² at 2.37–2.41 Å, La–Si 2.8 per nm² at 3.08–3.22 Å", "structure": {"cell_A": [[4.886, 0.0, 0.0], [0.0, 21.894, 0.0], [0.0, 0.0, 51.2]], "symbols": "O O Si Si O O O O Si Si O O O O Si Si O O O O Si Si O O O O Si Si O O O O Si Si O O O O Si Si O O O O Si Si O O O O Si Si O O O O Si Si O O O O Si Si O O O O Si Si O O O O Si Si O O O O Si Si O O O O Si Si O O O O Si Si O O O O Si Si O O O O Si Si O O O O Si Si O O O O Si Si O O O O Si Si O O O O Si Si O O O O Si Si O O O O Si Si O O La La Si Si O La La Si Si Si La La La O O La Si Si Si La La La La Si Si O La La Si Si Si La La La O O La Si Si Si La La La La Si Si O La La Si Si Si La La La O O La Si Si Si La La La La Si Si O La La Si Si Si La La La O O La Si Si Si La La", "substrate_atoms": 144, "positions_from_the_learned_potential_A": [[4.09, 0.76, 6.88], [1.07, 2.74, 7.56], [4.72, 1.63, 7.94], [2.17, 3.28, 8.52], [3.63, 2.75, 8.67], [1.86, 4.59, 9.34], [0.54, 1.02, 9.32], [3.74, 6.36, 10.0], [2.49, 5.53, 10.55], [0.04, 7.34, 10.5], [1.29, 6.47, 11.04], [4.36, 0.91, 11.74], [2.97, 4.55, 11.74], [1.22, 2.74, 12.44], [4.89, 1.82, 12.97], [2.44, 3.65, 12.97], [3.66, 2.74, 13.5], [1.92, 4.56, 14.19], [0.53, 0.91, 14.19], [3.66, 6.39, 14.89], [2.44, 5.47, 15.41], [0.0, 0.0, 15.41], [1.22, 6.39, 15.94], [4.36, 0.91, 16.63], [2.97, 4.56, 16.63], [1.22, 2.74, 17.33], [4.89, 1.82, 17.86], [2.44, 3.65, 17.86], [3.66, 2.74, 18.38], [1.92, 4.56, 19.08], [0.53, 0.91, 19.08], [3.66, 6.39, 19.77], [2.44, 5.47, 20.3], [0.0, 0.0, 20.3], [1.23, 6.39, 20.84], [4.56, 1.0, 21.55], [2.88, 4.44, 21.46], [0.87, 3.18, 22.75], [4.73, 1.91, 22.86], [2.38, 3.78, 22.83], [3.28, 2.52, 23.22], [2.66, 4.96, 23.93], [0.2, 0.99, 24.15], [4.79, 6.17, 25.38], [3.26, 5.62, 25.25], [4.48, 0.15, 25.4], [2.28, 6.87, 25.64], [3.09, 4.53, 26.46], [4.09, 8.05, 6.88], [1.07, 10.04, 7.56], [4.72, 8.93, 7.94], [2.17, 10.58, 8.52], [3.63, 10.05, 8.67], [1.86, 11.89, 9.34], [0.54, 8.31, 9.32], [3.74, 13.66, 10.0], [2.49, 12.82, 10.55], [0.04, 14.64, 10.5], [1.29, 13.77, 11.04], [4.36, 8.21, 11.74], [2.97, 11.85, 11.74], [1.22, 10.03, 12.44], [4.89, 9.12, 12.97], [2.44, 10.95, 12.97], [3.66, 10.03, 13.5], [1.92, 11.86, 14.19], [0.53, 8.21, 14.19], [3.66, 13.68, 14.89], [2.44, 12.77, 15.41], [0.0, 7.3, 15.41], [1.22, 13.68, 15.94], [4.36, 8.21, 16.63], [2.97, 11.86, 16.63], [1.22, 10.03, 17.33], [4.89, 9.12, 17.86], [2.44, 10.95, 17.86], [3.66, 10.03, 18.38], [1.92, 11.86, 19.08], [0.53, 8.21, 19.08], [3.66, 13.68, 19.77], [2.44, 12.77, 20.3], [0.0, 7.3, 20.3], [1.23, 13.68, 20.84], [4.34, 8.19, 21.53], [3.01, 11.87, 21.52], [1.44, 9.85, 22.07], [0.17, 9.06, 22.67], [2.59, 10.82, 22.65], [3.9, 10.05, 23.22], [1.93, 11.55, 23.95], [0.71, 8.08, 23.84], [3.8, 13.37, 24.48], [2.51, 12.58, 25.04], [0.78, 7.66, 25.41], [1.36, 13.61, 25.46], [2.93, 11.67, 26.37], [4.09, 15.35, 6.88], [1.07, 17.34, 7.56], [4.72, 16.23, 7.94], [2.17, 17.88, 8.52], [3.63, 17.35, 8.67], [1.86, 19.19, 9.34], [0.54, 15.61, 9.32], [3.74, 20.95, 10.0], [2.49, 20.12, 10.55], [0.04, 0.05, 10.5], [1.29, 21.07, 11.04], [4.36, 15.51, 11.74], [2.97, 19.15, 11.74], [1.22, 17.33, 12.44], [4.89, 16.42, 12.97], [2.44, 18.25, 12.97], [3.66, 17.33, 13.5], [1.92, 19.16, 14.19], [0.53, 15.51, 14.19], [3.66, 20.98, 14.89], [2.44, 20.07, 15.41], [0.0, 14.6, 15.41], [1.22, 20.98, 15.94], [4.36, 15.51, 16.63], [2.97, 19.16, 16.63], [1.22, 17.33, 17.33], [4.89, 16.42, 17.86], [2.44, 18.25, 17.86], [3.66, 17.33, 18.38], [1.92, 19.16, 19.08], [0.53, 15.51, 19.08], [3.66, 20.98, 19.77], [2.44, 20.07, 20.3], [0.0, 14.6, 20.3], [1.21, 20.96, 20.84], [4.33, 15.42, 21.6], [2.93, 19.1, 21.49], [1.11, 17.25, 22.27], [4.75, 16.38, 22.83], [2.32, 18.22, 22.69], [3.52, 17.33, 23.3], [1.69, 19.22, 23.79], [0.29, 15.6, 24.2], [3.37, 20.93, 24.89], [2.06, 20.01, 25.12], [4.83, 14.39, 25.25], [0.91, 21.05, 25.7], [2.11, 18.99, 26.39], [1.47, 2.44, 44.15], [3.92, 18.86, 44.3], [3.92, 0.14, 44.32], [3.91, 15.67, 44.31], [1.46, 18.85, 43.78], [1.47, 20.86, 42.38], [1.48, 16.85, 42.39], [3.92, 14.56, 42.27], [3.92, 1.24, 42.28], [3.91, 18.85, 41.19], [1.47, 2.43, 40.36], [3.92, 16.12, 39.64], [3.92, 21.59, 39.64], [1.47, 16.12, 39.63], [1.47, 21.59, 39.64], [1.47, 18.85, 38.91], [3.92, 13.38, 38.1], [3.91, 17.67, 37.02], [3.92, 20.03, 37.02], [1.47, 0.38, 36.94], [1.47, 15.43, 36.94], [1.47, 18.85, 34.98], [3.92, 2.43, 34.98], [3.92, 16.47, 34.98], [3.92, 21.23, 34.98], [1.47, 2.43, 34.98], [1.47, 15.44, 33.02], [1.48, 0.38, 33.02], [3.92, 20.04, 32.94], [3.92, 17.67, 32.94], [3.89, 2.47, 31.87], [1.52, 18.83, 31.17], [3.93, 21.71, 30.39], [3.99, 16.11, 30.24], [1.49, 21.71, 30.36], [1.56, 16.07, 30.05], [1.41, 2.43, 29.51], [4.03, 18.9, 29.08], [3.91, 1.15, 27.51], [4.04, 14.75, 27.46], [1.64, 17.05, 27.59], [1.49, 20.78, 28.04], [1.47, 13.38, 44.15], [3.92, 7.91, 44.3], [3.92, 11.08, 44.32], [3.91, 4.72, 44.31], [1.46, 7.91, 43.78], [1.47, 9.91, 42.38], [1.48, 5.91, 42.39], [3.92, 3.61, 42.27], [3.92, 12.19, 42.28], [3.91, 7.91, 41.19], [1.47, 13.38, 40.36], [3.92, 5.17, 39.64], [3.92, 10.64, 39.64], [1.47, 5.17, 39.63], [1.47, 10.64, 39.64], [1.47, 7.91, 38.91], [3.92, 2.43, 38.1], [3.91, 6.72, 37.02], [3.92, 9.09, 37.02], [1.47, 11.33, 36.94], [1.47, 4.48, 36.94], [1.47, 7.91, 34.98], [3.92, 13.38, 34.98], [3.92, 5.53, 34.98], [3.92, 10.29, 34.98], [1.47, 13.38, 34.98], [1.47, 4.49, 33.02], [1.48, 11.33, 33.02], [3.92, 9.09, 32.94], [3.92, 6.73, 32.94], [3.93, 13.4, 31.8], [1.43, 7.95, 31.05], [3.9, 10.67, 30.29], [3.83, 5.14, 30.36], [1.44, 10.46, 30.16], [1.39, 5.16, 30.27], [1.47, 13.53, 29.45], [3.81, 7.9, 28.88], [3.81, 12.33, 27.78], [3.78, 3.54, 27.74], [1.32, 5.82, 27.8], [1.54, 9.9, 27.68]], "relaxed_positions_A": [[4.09, 0.76, 6.88], [1.07, 2.74, 7.56], [4.72, 1.63, 7.94], [2.17, 3.28, 8.52], [3.63, 2.75, 8.67], [1.86, 4.59, 9.34], [0.54, 1.02, 9.32], [3.74, 6.36, 10.0], [2.49, 5.53, 10.55], [0.04, 7.34, 10.5], [1.29, 6.47, 11.04], [4.36, 0.91, 11.74], [2.97, 4.55, 11.74], [1.22, 2.74, 12.44], [4.89, 1.82, 12.97], [2.44, 3.65, 12.97], [3.66, 2.74, 13.5], [1.92, 4.56, 14.19], [0.53, 0.91, 14.19], [3.66, 6.39, 14.89], [2.44, 5.47, 15.41], [0.0, 0.0, 15.41], [1.22, 6.39, 15.94], [4.36, 0.91, 16.63], [2.97, 4.56, 16.63], [1.22, 2.74, 17.33], [4.89, 1.82, 17.86], [2.44, 3.65, 17.86], [3.66, 2.74, 18.38], [1.92, 4.56, 19.08], [0.53, 0.91, 19.08], [3.66, 6.39, 19.77], [2.44, 5.47, 20.3], [0.0, 0.0, 20.3], [1.23, 6.39, 20.83], [4.52, 0.97, 21.54], [2.87, 4.44, 21.45], [0.8, 3.16, 22.65], [4.67, 1.9, 22.85], [2.3, 3.75, 22.8], [3.21, 2.49, 23.18], [2.48, 4.9, 23.91], [0.18, 1.03, 24.15], [4.66, 6.17, 25.11], [3.16, 5.58, 25.2], [4.47, 0.18, 25.41], [2.17, 6.8, 25.65], [3.08, 4.51, 26.43], [4.09, 8.05, 6.88], [1.07, 10.04, 7.56], [4.72, 8.93, 7.94], [2.17, 10.58, 8.52], [3.63, 10.05, 8.67], [1.86, 11.89, 9.34], [0.54, 8.31, 9.32], [3.74, 13.66, 10.0], [2.49, 12.82, 10.55], [0.04, 14.64, 10.5], [1.29, 13.77, 11.04], [4.36, 8.21, 11.74], [2.97, 11.85, 11.74], [1.22, 10.03, 12.44], [4.89, 9.12, 12.97], [2.44, 10.95, 12.97], [3.66, 10.03, 13.5], [1.92, 11.86, 14.19], [0.53, 8.21, 14.19], [3.66, 13.68, 14.89], [2.44, 12.77, 15.41], [0.0, 7.3, 15.41], [1.22, 13.68, 15.94], [4.36, 8.21, 16.63], [2.97, 11.86, 16.63], [1.22, 10.03, 17.33], [4.89, 9.12, 17.86], [2.44, 10.95, 17.86], [3.66, 10.03, 18.38], [1.92, 11.86, 19.08], [0.53, 8.21, 19.08], [3.66, 13.68, 19.77], [2.44, 12.77, 20.3], [0.0, 7.3, 20.3], [1.22, 13.68, 20.82], [4.37, 8.18, 21.53], [3.02, 11.88, 21.51], [1.41, 9.91, 22.03], [0.17, 9.09, 22.68], [2.57, 10.84, 22.65], [3.87, 10.05, 23.2], [1.93, 11.6, 23.93], [0.78, 8.21, 23.87], [3.81, 13.39, 24.49], [2.52, 12.59, 25.06], [0.67, 7.59, 25.39], [1.37, 13.62, 25.47], [2.96, 11.67, 26.35], [4.09, 15.35, 6.88], [1.07, 17.34, 7.56], [4.72, 16.23, 7.94], [2.17, 17.88, 8.52], [3.63, 17.35, 8.67], [1.86, 19.19, 9.34], [0.54, 15.61, 9.32], [3.74, 20.95, 10.0], [2.49, 20.12, 10.55], [0.04, 0.05, 10.5], [1.29, 21.07, 11.04], [4.36, 15.51, 11.74], [2.97, 19.15, 11.74], [1.22, 17.33, 12.44], [4.89, 16.42, 12.97], [2.44, 18.25, 12.97], [3.66, 17.33, 13.5], [1.92, 19.16, 14.19], [0.53, 15.51, 14.19], [3.66, 20.98, 14.89], [2.44, 20.07, 15.41], [0.0, 14.6, 15.41], [1.22, 20.98, 15.94], [4.36, 15.51, 16.63], [2.97, 19.16, 16.63], [1.22, 17.33, 17.33], [4.89, 16.42, 17.86], [2.44, 18.25, 17.86], [3.66, 17.33, 18.38], [1.92, 19.16, 19.08], [0.53, 15.51, 19.08], [3.66, 20.98, 19.77], [2.44, 20.07, 20.3], [0.0, 14.6, 20.3], [1.22, 20.97, 20.82], [4.34, 15.44, 21.59], [2.94, 19.09, 21.47], [1.14, 17.24, 22.26], [4.78, 16.37, 22.83], [2.34, 18.22, 22.69], [3.56, 17.35, 23.28], [1.71, 19.25, 23.77], [0.31, 15.59, 24.19], [3.32, 21.03, 24.85], [2.06, 20.05, 25.11], [4.84, 14.4, 25.28], [0.86, 21.03, 25.66], [2.16, 19.03, 26.36], [1.52, 2.47, 44.2], [3.97, 18.89, 44.36], [3.96, 0.17, 44.37], [3.96, 15.7, 44.36], [1.5, 18.88, 43.84], [1.52, 20.89, 42.44], [1.52, 16.88, 42.45], [3.96, 14.59, 42.33], [3.96, 1.27, 42.34], [3.95, 18.88, 41.24], [1.51, 2.46, 40.41], [3.96, 16.15, 39.69], [3.96, 21.62, 39.69], [1.52, 16.15, 39.68], [1.52, 21.62, 39.69], [1.52, 18.88, 38.96], [3.96, 13.41, 38.16], [3.96, 17.7, 37.07], [3.96, 20.06, 37.07], [1.52, 0.41, 37.0], [1.52, 15.46, 37.0], [1.52, 18.88, 35.03], [3.96, 2.46, 35.03], [3.96, 16.5, 35.03], [3.96, 21.26, 35.04], [1.52, 2.46, 35.03], [1.51, 15.47, 33.07], [1.52, 0.41, 33.07], [3.96, 20.07, 32.99], [3.96, 17.7, 33.0], [3.95, 2.47, 31.93], [1.56, 18.84, 31.19], [3.97, 21.71, 30.39], [4.03, 16.13, 30.27], [1.54, 21.68, 30.41], [1.6, 16.19, 30.24], [1.49, 2.42, 29.56], [4.06, 18.91, 29.05], [3.95, 1.2, 27.53], [4.06, 14.75, 27.49], [1.68, 17.14, 27.67], [1.53, 20.8, 28.04], [1.52, 13.41, 44.2], [3.97, 7.94, 44.36], [3.96, 11.11, 44.37], [3.96, 4.75, 44.36], [1.5, 7.94, 43.84], [1.52, 9.94, 42.44], [1.52, 5.94, 42.45], [3.96, 3.64, 42.33], [3.96, 12.22, 42.34], [3.95, 7.94, 41.24], [1.51, 13.41, 40.41], [3.96, 5.2, 39.69], [3.96, 10.67, 39.69], [1.52, 5.2, 39.68], [1.52, 10.67, 39.69], [1.52, 7.94, 38.96], [3.96, 2.46, 38.16], [3.96, 6.75, 37.07], [3.96, 9.12, 37.07], [1.52, 11.36, 37.0], [1.52, 4.51, 37.0], [1.52, 7.94, 35.03], [3.96, 13.41, 35.03], [3.96, 5.56, 35.03], [3.96, 10.32, 35.04], [1.52, 13.41, 35.03], [1.51, 4.52, 33.07], [1.52, 11.36, 33.07], [3.96, 9.12, 32.99], [3.96, 6.76, 33.0], [3.97, 13.43, 31.86], [1.49, 7.95, 31.13], [3.93, 10.69, 30.32], [3.92, 5.15, 30.4], [1.47, 10.42, 30.22], [1.47, 5.24, 30.39], [1.51, 13.57, 29.51], [3.9, 7.88, 28.91], [3.81, 12.33, 27.81], [3.82, 3.59, 27.75], [1.48, 5.86, 27.93], [1.51, 9.95, 27.73]], "largest_force_eV_per_A": 0.034}, "notes_on_the_results": {"warnings": ["Alone, the slab of SiO₂ has states deep in its gap, as a face that isn't fully reconstructed does. Its bare levels, the dipole and the work may therefore be far from a real surface's, and so may the line-up where the crystals hardly bond.", "Alone, the slab of SiO₂ has rearranged, moving an atom of O by 2.2 Å. Its bare levels are that slab's, and the work is measured against it.", "The method joins the film to the table's slab again only where under 0.5 J/m² of work is left, so this joined cell is the search's own, and may not be the lowest. A lower one would have a higher work, and could have another line-up and dipole.", "The comparison with measurements had each search's own bare slabs and joined cell, so it doesn't test a work that is found this way."]}, "run_times": ["structure search with the learned potential PET-MAD and D3 (228 atoms): 645 s on 16 vCPUs (Intel Xeon).", "r²SCAN+rVV10 potentials and edges of a bulk crystal in our DFT code (6 atoms): 6 s on 16 vCPUs (AMD EPYC).", "HSE06 band edges of a bulk crystal in our DFT code (6 atoms): 8 s on 16 vCPUs (AMD EPYC).", "r²SCAN+rVV10 relaxation of a slab in our DFT code, 6 runs (84 to 228 atoms): 371 to 2,510 s each on 16 vCPUs (AMD EPYC, Intel Xeon).", "r²SCAN+rVV10 single point of a slab in our DFT code, 3 runs (228 atoms): 253 to 461 s each on 60 vCPUs (AMD EPYC).", "r²SCAN+rVV10 single point of a slab in our DFT code, 3 runs (84 to 144 atoms): 139 to 249 s each on 16 vCPUs (AMD EPYC, Intel Xeon).", "r²SCAN+rVV10 relaxation of a slab in our DFT code (84 atoms): 794 s on 16 vCPUs (AMD EPYC).", "r²SCAN+rVV10 single point of a slab in our DFT code (84 atoms): 676 s on 16 vCPUs (Intel Xeon).", "r²SCAN+rVV10 single point of the table's slab in our DFT code (144 atoms): 142 s on 16 vCPUs (Intel Xeon).", "HSE06 band edges of SiO₂, at listed points and over the zone, in our DFT code (6 atoms): 9 s on 16 vCPUs (AMD EPYC)."]}